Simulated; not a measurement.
{"series": "Ordered monolayers: R = undecyl; bare RuAl(110); 5.32 molecules per nm²", "what_changes": "the head", "about": "These values are gathered from the members' own records, and the series may have further members that aren't given here. A pair of members is compared in the methods that have both. The methods disagree on it if two put it in opposite orders, each by more than any stated margin, and it's otherwise too close to tell if one is within that margin. Signs are counted likewise. A percentage is null where the mean size is within the margin. Agreement between methods doesn't show that they're right.", "quantities": [{"quantity": "the energy of the equation, per molecule, in eV", "methods_and_checks": ["Plane-wave PAW DFT in VASP 6.6.1, at 0 K with no vibrations. rev-vdW-DF2 relaxed the structures, and r²SCAN+rVV10, optB88-vdW and BEEF-vdW are single points on those. These calculations missed our marks against measured monolayers, as their changes of work function are off by 69 to 87%, mostly too negative, and their energies are unchecked. A second, harder search of 55 random layers found a packing over 0.1 eV lower for 3 of them, by up to 0.3 eV (16%). It moved their changes of work function, which depend strongly on the packing, by about 0.14 eV (12%) on average, and by up to 1.6 eV."], "members": [{"member": "R–COOH → RCOO* + ½ H₂", "rev-vdW-DF2": -2.21, "r²SCAN+rVV10": -2.3, "optB88-vdW": -2.72, "BEEF-vdW": -1.67}, {"member": "R–SH → RS* + ½ H₂", "rev-vdW-DF2": -2.84, "r²SCAN+rVV10": -2.95, "optB88-vdW": -3.16, "BEEF-vdW": -2.2}], "agreement": {"margin": 0.1, "all methods": {"on_each_member's_sign": {"agree": 2, "disagree": 0}, "on_each_pair's_order": {"agree": 1, "disagree": 0}}, "r²SCAN+rVV10 against rev-vdW-DF2": {"on_each_member's_sign": {"agree": 2, "disagree": 0}, "on_each_pair's_order": {"agree": 1, "disagree": 0}, "mean_difference": -0.1, "mean_absolute_difference_as_percent_of_the_mean_size": 4.0, "mean_absolute_difference_in_changes_between_members_as_percent_of_their_mean_size": 3.2}, "optB88-vdW against rev-vdW-DF2": {"on_each_member's_sign": {"agree": 2, "disagree": 0}, "on_each_pair's_order": {"agree": 1, "disagree": 0}, "mean_difference": -0.415, "mean_absolute_difference_as_percent_of_the_mean_size": 16.4, "mean_absolute_difference_in_changes_between_members_as_percent_of_their_mean_size": 30.2}, "BEEF-vdW against rev-vdW-DF2": {"on_each_member's_sign": {"agree": 2, "disagree": 0}, "on_each_pair's_order": {"agree": 1, "disagree": 0}, "mean_difference": 0.59, "mean_absolute_difference_as_percent_of_the_mean_size": 23.4, "mean_absolute_difference_in_changes_between_members_as_percent_of_their_mean_size": 15.9}}}, {"quantity": "the change of work function, in eV", "methods_and_checks": ["Plane-wave PAW DFT in VASP 6.6.1, at 0 K with no vibrations. rev-vdW-DF2 relaxed the structures, and r²SCAN+rVV10, optB88-vdW and BEEF-vdW are single points on those. These calculations missed our marks against measured monolayers, as their changes of work function are off by 69 to 87%, mostly too negative, and their energies are unchecked. A second, harder search of 55 random layers found a packing over 0.1 eV lower for 3 of them, by up to 0.3 eV (16%). It moved their changes of work function, which depend strongly on the packing, by about 0.14 eV (12%) on average, and by up to 1.6 eV."], "members": [{"member": "R–COOH → RCOO* + ½ H₂", "rev-vdW-DF2": -1.53, "r²SCAN+rVV10": -1.58, "optB88-vdW": -1.49, "BEEF-vdW": -1.4}, {"member": "R–SH → RS* + ½ H₂", "rev-vdW-DF2": -1.46, "r²SCAN+rVV10": -1.46, "optB88-vdW": -1.41, "BEEF-vdW": -1.32}], "agreement": {"margin": 0.3, "all methods": {"on_each_member's_sign": {"agree": 2, "disagree": 0}, "on_each_pair's_order": {"agree": 0, "disagree": 0, "too_close_to_tell": 1}}, "r²SCAN+rVV10 against rev-vdW-DF2": {"on_each_member's_sign": {"agree": 2, "disagree": 0}, "on_each_pair's_order": {"agree": 0, "disagree": 0, "too_close_to_tell": 1}, "mean_difference": -0.025, "mean_absolute_difference_as_percent_of_the_mean_size": 1.7, "mean_absolute_difference_in_changes_between_members_as_percent_of_their_mean_size": null}, "optB88-vdW against rev-vdW-DF2": {"on_each_member's_sign": {"agree": 2, "disagree": 0}, "on_each_pair's_order": {"agree": 0, "disagree": 0, "too_close_to_tell": 1}, "mean_difference": 0.045, "mean_absolute_difference_as_percent_of_the_mean_size": 3.0, "mean_absolute_difference_in_changes_between_members_as_percent_of_their_mean_size": null}, "BEEF-vdW against rev-vdW-DF2": {"on_each_member's_sign": {"agree": 2, "disagree": 0}, "on_each_pair's_order": {"agree": 0, "disagree": 0, "too_close_to_tell": 1}, "mean_difference": 0.135, "mean_absolute_difference_as_percent_of_the_mean_size": 9.0, "mean_absolute_difference_in_changes_between_members_as_percent_of_their_mean_size": null}}}]}